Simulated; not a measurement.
{"material": "amorphous Si₇₃Al₂₁La₆ oxynitride with 35% N", "family": "silicate, aluminate and oxynitride glasses", "design": {"Al": 21, "Mg": 0, "Sr": 0, "La": 6, "Y": 0, "Sc": 0, "Ta": 0, "Ti": 0, "nitrogen": 35}, "nominal_atomic_percent": {"Si": 28.21, "Al": 8.12, "La": 2.32, "O": 39.88, "N": 21.47}, "method": "One small cell of this glass, which a learned potential quenched from the melt. r²SCAN in the DFT code relaxed the atoms without spin, in a cell whose volume the potential had set, and HSE06 was run on the result. A gap lies between a cell's highest filled and lowest empty levels at Γ, so tail and defect states count. The formation energy is from the elements' crystals and O₂ and N₂ molecules, with no correction. The quench is many orders of magnitude faster than any real melt's, and the glass has no hydrogen or pores, so a deposited film may be denser or lighter. This composition may crystallise, unmix or lose nitrogen when it is really melted.", "check_against_measurements": "None of these values has been checked against measurements.", "atoms_in_the_cell": {"Al": 6, "La": 2, "N": 18, "O": 33, "Si": 24}, "shows_crystalline_order": false, "formation_energy_ev_per_atom": -2.289, "r2scan_gap_ev": 2.195, "hse06_gap_ev": 3.551, "relaxation": {"converged": true, "steps": 8, "energy_change_ev": -0.151, "largest_force_left_ev_per_angstrom": 0.054}, "structure_from_the_learned_potential": {"cubic_cell_side_angstrom": 10.178, "positions_angstrom": {"Al": [[8.874, 7.766, 4.989], [0.399, 5.484, 4.668], [10.113, 0.633, 1.711], [7.37, 1.858, 1.529], [5.557, 4.764, 4.953], [4.579, 2.944, 7.303]], "La": [[9.797, 3.59, 9.877], [7.797, 5.375, 2.547]], "N": [[6.947, 9.721, 8.234], [8.706, 7.394, 8.683], [5.932, 3.903, 8.232], [9.564, 9.167, 2.403], [4.255, 3.644, 5.624], [7.393, 7.854, 3.812], [2.015, 8.728, 3.508], [2.608, 7.32, 9.202], [7.186, 3.917, 5.601], [9.559, 10.036, 7.769], [4.829, 8.715, 3.303], [0.931, 1.657, 2.993], [4.552, 4.012, 0.535], [4.969, 6.572, 5.287], [9.402, 1.913, 5.454], [3.062, 3.662, 2.976], [7.975, 2.218, 7.855], [2.543, 8.053, 6.297]], "O": [[4.433, 8.913, 8.019], [3.448, 0.845, 2.549], [7.981, 8.105, 6.431], [7.6, 7.826, 1.112], [2.242, 2.505, 0.752], [0.487, 1.948, 8.114], [3.157, 5.652, 7.256], [1.694, 0.534, 5.452], [1.183, 7.305, 1.347], [1.539, 3.135, 5.171], [0.062, 8.781, 5.246], [7.264, 0.182, 2.188], [9.577, 6.246, 5.952], [2.07, 9.892, 8.226], [3.485, 6.158, 1.57], [0.606, 5.727, 8.083], [5.443, 4.902, 3.083], [5.7, 9.247, 5.723], [3.369, 2.685, 8.501], [7.607, 2.759, 3.193], [3.305, 8.822, 1.118], [6.539, 5.947, 9.964], [6.448, 1.472, 10.147], [7.21, 3.706, 0.727], [5.413, 1.236, 7.477], [10.084, 6.793, 3.554], [8.506, 4.797, 7.881], [9.081, 1.907, 1.033], [9.013, 5.68, 0.553], [0.671, 0.266, 0.145], [2.259, 5.542, 4.884], [9.444, 4.275, 4.077], [2.117, 4.64, 9.628]], "Si": [[5.564, 9.705, 7.23], [9.319, 6.197, 7.584], [5.695, 8.071, 4.51], [2.158, 5.845, 8.519], [7.848, 8.888, 2.403], [2.708, 7.376, 0.764], [0.63, 8.058, 2.685], [1.625, 9.078, 5.156], [7.345, 3.766, 7.304], [3.483, 9.349, 2.683], [2.879, 8.539, 7.972], [2.9, 3.872, 4.688], [0.714, 0.362, 8.75], [9.339, 1.46, 7.134], [8.366, 3.092, 4.596], [3.17, 3.385, 9.903], [7.973, 6.781, 10.098], [6.056, 4.344, 9.903], [8.328, 8.847, 7.799], [6.775, 1.201, 8.631], [4.131, 4.733, 2.069], [3.356, 6.561, 5.876], [2.454, 2.116, 2.348], [0.821, 1.713, 4.694]]}}, "structure_relaxed_by_dft": {"cubic_cell_side_angstrom": 10.178, "positions_angstrom": {"Al": [[8.849, 7.837, 4.97], [0.383, 5.535, 4.692], [10.108, 0.621, 1.723], [7.345, 1.853, 1.519], [5.561, 4.772, 4.972], [4.59, 2.928, 7.3]], "La": [[9.799, 3.552, 9.911], [7.799, 5.4, 2.548]], "N": [[6.933, 9.712, 8.249], [8.666, 7.357, 8.623], [5.946, 3.88, 8.233], [9.541, 9.174, 2.429], [4.268, 3.642, 5.622], [7.368, 7.853, 3.787], [1.997, 8.766, 3.485], [2.578, 7.325, 9.208], [7.21, 3.924, 5.611], [9.551, 10.02, 7.793], [4.812, 8.688, 3.269], [0.933, 1.653, 2.985], [4.561, 4.021, 0.542], [4.985, 6.573, 5.285], [9.419, 1.894, 5.444], [3.072, 3.671, 2.983], [7.972, 2.184, 7.836], [2.561, 8.048, 6.294]], "O": [[4.441, 8.896, 8.05], [3.458, 0.858, 2.535], [7.932, 8.244, 6.364], [7.614, 7.831, 1.081], [2.246, 2.521, 0.749], [0.475, 1.932, 8.128], [3.204, 5.66, 7.278], [1.716, 0.518, 5.437], [1.169, 7.303, 1.35], [1.581, 3.085, 5.191], [0.088, 8.754, 5.3], [7.22, 0.188, 2.183], [9.504, 6.26, 5.963], [2.079, 9.904, 8.221], [3.486, 6.177, 1.581], [0.639, 5.717, 8.031], [5.454, 4.923, 3.085], [5.644, 9.263, 5.714], [3.388, 2.694, 8.509], [7.638, 2.777, 3.196], [3.267, 8.852, 1.1], [6.547, 5.927, 9.948], [6.43, 1.489, 10.138], [7.225, 3.703, 0.744], [5.407, 1.225, 7.48], [10.072, 6.806, 3.556], [8.539, 4.743, 7.928], [9.069, 1.89, 1.036], [9.015, 5.683, 0.549], [0.676, 0.247, 0.161], [2.244, 5.524, 4.916], [9.467, 4.289, 4.096], [2.139, 4.649, 9.618]], "Si": [[5.562, 9.69, 7.231], [9.328, 6.145, 7.589], [5.681, 8.098, 4.486], [2.175, 5.847, 8.513], [7.824, 8.9, 2.388], [2.691, 7.394, 0.775], [0.622, 8.068, 2.684], [1.635, 9.069, 5.145], [7.359, 3.74, 7.312], [3.488, 9.357, 2.663], [2.881, 8.541, 7.978], [2.905, 3.868, 4.702], [0.707, 0.347, 8.766], [9.348, 1.433, 7.13], [8.384, 3.094, 4.6], [3.189, 3.389, 9.909], [7.969, 6.775, 10.08], [6.071, 4.327, 9.903], [8.303, 8.847, 7.778], [6.754, 1.19, 8.633], [4.142, 4.755, 2.076], [3.389, 6.564, 5.892], [2.46, 2.121, 2.351], [0.842, 1.692, 4.688]]}}, "run_times": ["a learned potential's quench at 7 K/ps in LAMMPS, 4 melts to a run, 4 runs (401 atoms): 4,833 to 5,341 s each on 4 vCPUs (AMD EPYC).", "a learned potential's quench of 6 small cells in LAMMPS (80 atoms): 293 s on 4 vCPUs (AMD EPYC).", "r²SCAN relaxation, 6 runs (80 to 83 atoms): 22 to 35 s each on 16 vCPUs (AMD EPYC).", "r²SCAN single point, 6 runs (80 to 83 atoms): 5 to 10 s each on 16 vCPUs (AMD EPYC).", "HSE06 single point, 6 runs (80 to 83 atoms): 10 to 26 s each on 16 vCPUs (AMD EPYC, Intel Xeon)."]}